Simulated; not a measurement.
{"series": "The ideal strength of hexagonal-diamond crystals in tension along [1 0 -1 0]", "what_changes": "the crystal", "about": "These values are gathered from the members' own records, and the series may have further members that aren't given here. A pair of members is compared in the methods that have both. The methods disagree on it if two put it in opposite orders, each by more than any stated margin, and it's otherwise too close to tell if one is within that margin. Signs are counted likewise. A percentage is null where the mean size is within the margin. Agreement between methods doesn't show that they're right.", "quantities": [{"quantity": "the peak stress, in GPa", "methods_and_checks": ["The ideal strength is the first peak of the true stress against the engineering strain, along a path that keeps the cell's periodicity and the symmetry that the load leaves. It is an upper bound for a crystal with no defects, and real ones usually fail far below it. Each functional followed its own path in VASP 6.6.1 (a patched build), but any value of HSE06's is an estimate from a single point. On the cases calculated so far, the main method missed its check against published measurements, most of them taken from abstracts or at second hand: the limit in tension should be at least the strength of the best whiskers, nanowires and sheets, and was 2.4 times that at the median of 31 axes. But it was over 10% below in 5, mostly fcc metals along [1 1 0], whose measurements are themselves doubtful. Over all, the order was right in 84% of the pairs whose measurements differ by over 30%."], "members": [{"member": "hexagonal-diamond Si", "r2SCAN": 21.7, "PBEsol": 18.5, "RPBE": 18.8, "HSE06": 24.1}, {"member": "hexagonal-diamond Ge", "r2SCAN": 14.6, "PBEsol": 12.6, "RPBE": 11.3, "HSE06": 15.6}], "agreement": {"margin": 0.2, "all methods": {"on_each_member's_sign": {"agree": 2, "disagree": 0}, "on_each_pair's_order": {"agree": 1, "disagree": 0}}, "PBEsol against r2SCAN": {"on_each_member's_sign": {"agree": 2, "disagree": 0}, "on_each_pair's_order": {"agree": 1, "disagree": 0}, "mean_difference": -2.6, "mean_absolute_difference_as_percent_of_the_mean_size": 14.3, "mean_absolute_difference_in_changes_between_members_as_percent_of_their_mean_size": 16.9}, "RPBE against r2SCAN": {"on_each_member's_sign": {"agree": 2, "disagree": 0}, "on_each_pair's_order": {"agree": 1, "disagree": 0}, "mean_difference": -3.1, "mean_absolute_difference_as_percent_of_the_mean_size": 17.1, "mean_absolute_difference_in_changes_between_members_as_percent_of_their_mean_size": 5.6}, "HSE06 against r2SCAN": {"on_each_member's_sign": {"agree": 2, "disagree": 0}, "on_each_pair's_order": {"agree": 1, "disagree": 0}, "mean_difference": 1.7, "mean_absolute_difference_as_percent_of_the_mean_size": 9.4, "mean_absolute_difference_in_changes_between_members_as_percent_of_their_mean_size": 19.7}}}, {"quantity": "the strain at the peak, in per cent", "methods_and_checks": ["The ideal strength is the first peak of the true stress against the engineering strain, along a path that keeps the cell's periodicity and the symmetry that the load leaves. It is an upper bound for a crystal with no defects, and real ones usually fail far below it. Each functional followed its own path in VASP 6.6.1 (a patched build), but any value of HSE06's is an estimate from a single point. On the cases calculated so far, the main method missed its check against published measurements, most of them taken from abstracts or at second hand: the limit in tension should be at least the strength of the best whiskers, nanowires and sheets, and was 2.4 times that at the median of 31 axes. But it was over 10% below in 5, mostly fcc metals along [1 1 0], whose measurements are themselves doubtful. Over all, the order was right in 84% of the pairs whose measurements differ by over 30%."], "members": [{"member": "hexagonal-diamond Si", "r2SCAN": 22.5, "PBEsol": 20.0, "RPBE": 22.5}, {"member": "hexagonal-diamond Ge", "r2SCAN": 22.5, "PBEsol": 18.8, "RPBE": 20.0}], "agreement": {"margin": 2.0, "all methods": {"on_each_member's_sign": {"agree": 2, "disagree": 0}, "on_each_pair's_order": {"agree": 0, "disagree": 0, "too_close_to_tell": 1}}, "PBEsol against r2SCAN": {"on_each_member's_sign": {"agree": 2, "disagree": 0}, "on_each_pair's_order": {"agree": 0, "disagree": 0, "too_close_to_tell": 1}, "mean_difference": -3.1, "mean_absolute_difference_as_percent_of_the_mean_size": 13.8, "mean_absolute_difference_in_changes_between_members_as_percent_of_their_mean_size": null}, "RPBE against r2SCAN": {"on_each_member's_sign": {"agree": 2, "disagree": 0}, "on_each_pair's_order": {"agree": 0, "disagree": 0, "too_close_to_tell": 1}, "mean_difference": -1.25, "mean_absolute_difference_as_percent_of_the_mean_size": 5.6, "mean_absolute_difference_in_changes_between_members_as_percent_of_their_mean_size": null}}}]}